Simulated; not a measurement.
{"formula": "LaNiGaN", "space_group": "P4/nmm", "property": "orbital make-up of the electronic states", "method": {"name": "r²SCAN, with Löwdin's projections of the states", "program": "our DFT code", "known_error": "In our tests on 61 crystals, our DFT code and VASP agreed within 0.05 eV on a centre and 1 point on a share nine times in ten, but another choice of orbitals often changes a share by 10 to 60% of itself, and typically moves a centre by 0.1 eV, or by 0.3 for an early metal's d and 0.7 for a metal's p."}, "notes": ["Our DFT code projects the states on free atoms' orbitals, made orthogonal by Löwdin's method, and our own script averages over energy, so counts and shares are approximate.", "A shell's centre is the mean energy of the middle 80% of its filled states, over all its element's atoms, and its marks are the means around their 10% and 90% points. Its count includes its share of the bonds, so a formally empty shell has one too.", "What a shell has below the lowest energy that is counted, as in the 2s bands of N, O and F, is left out, so its count can be short.", "Energies are from the Fermi level, and states are counted down to −12 eV, or −17 for Ga 4s. A shell may have gaps between its marks, so its centre is a mean and needn't be a level. Weight in a distant band can pull a mark far out, and the centre too.", "Densities of states are of both spins, and are converged to about 5%, except beside narrow peaks and in dips. Those at the Fermi level are averaged over about 0.1 eV, so beside a steep edge they take in its tail.", "The rest of the states lies in shells that aren't named, such as most elements' outer s, or in no orbital, as between the atoms. Most metals' empty p shells aren't projected on, so their neighbours' counts and shares take in part of that weight.", "The d shell of La is wide enough to take in part of the neighbours' states, so its weight in the filled states and at the Fermi level can be too high.", "The f shell of La is empty in the free atom, so its count is mixed in from other states, and its weight in the filled states and at the Fermi level depends much on the projection."], "caution": "The crystal's structure or ground state is in some doubt; see the notes after the results.", "structure": {"origin_choice": 2, "cell": {"a": 3.787, "c": 8.998}, "sites": [["La", "2c", 0.25, 0.25, 0.3536], ["Ni", "2a", 0.75, 0.25, 0], ["Ga", "2c", 0.25, 0.25, 0.8434], ["N", "2c", 0.25, 0.25, 0.6237]], "relaxed_in": "r²SCAN", "starting_structure": "a guess, made by putting other elements into a known structure and scaling its cell"}, "values": {"filled_shells": {"La 5d": {"electrons_per_atom": 1.6, "centre_eV": -2.96, "lower_mark_eV": -5.6, "upper_mark_eV": -0.8}, "La 4f": {"electrons_per_atom": 0.2, "centre_eV": -2.29, "lower_mark_eV": -4.4, "upper_mark_eV": -0.4}, "Ni 3d": {"electrons_per_atom": 8.9, "centre_eV": -1.81, "lower_mark_eV": -3.1, "upper_mark_eV": -0.9}, "Ga 4s": {"electrons_per_atom": 1.2, "centre_eV": -6.58, "lower_mark_eV": -9.4, "upper_mark_eV": -2.5}, "Ga 4p": {"electrons_per_atom": 2.0, "centre_eV": -2.94, "lower_mark_eV": -5.6, "upper_mark_eV": -0.7}, "N 2p": {"electrons_per_atom": 4.0, "centre_eV": -3.03, "lower_mark_eV": -4.6, "upper_mark_eV": -1.7}}, "states_at_the_fermi_level_per_eV_per_atom": 0.34, "mean_states_per_eV_per_atom_in_ranges_from_the_fermi_level": {"−1.5 to 0 eV": 0.69, "−0.3 to 0 eV": 0.44, "0 to 0.3 eV": 0.31, "0 to 1.5 eV": 0.36}, "shares_at_the_fermi_level_percent": {"Ni 3d": 34, "La 5d": 22, "Ga 4p": 19, "N 2p": 9, "Ga 4s": 5, "La 4f": 4, "the rest": 6}, "states_at_the_fermi_level_per_eV_per_atom_of_its_element": {"La 5d": 0.3, "La 4f": 0.052, "Ni 3d": 0.46, "Ga 4s": 0.073, "Ga 4p": 0.26, "N 2p": 0.13}}, "ground_state": {"method": "r²SCAN", "program": "our DFT code", "energy_above_hull_meV_per_atom": 50, "magnetic_order": "none"}, "notes_on_the_results": {"notes": ["Within 1.5 eV of the Fermi level the density of states, per eV and atom and averaged over about 0.1 eV, is highest (1.45) at −1.25 eV. It stays above half of that from −2.88 to −0.98 eV, which reaches beyond those 1.5 eV. Within 1.5 eV of the Fermi level it is lowest (0.27) at the upper end of that range.", "The remaining notes are on the crystal's structure and ground state.", "The crystal's relaxation moved far from the starting structure."]}, "run_times": {"this_property": ["Our DFT code, r²SCAN single point with density of states (8 atoms, 324 k-points, 2,312-point k-mesh for the density of states): 13 s on 16 vCPUs (AMD EPYC)."]}}